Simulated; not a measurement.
{"property": "ideal tensile strength", "host": "VSi2", "host_structure": "C40", "load": "tension along [1 0 -1 0]", "series": ["Ideal strengths of C40 VSi2", "The ideal strength of C40 crystals in tension along [1 0 -1 0]"], "definition": "The crystal is stretched along [1 0 -1 0], which is z, with its atoms and the other five stresses relaxed. The x axis is along [-1 2 -1 0]. The ideal strength is the first peak of the true stress against the engineering strain, along a path that keeps the cell's periodicity and the symmetry that the load leaves. It is an upper bound for a crystal with no defects, and real ones usually fail far below it.", "method": "r²SCAN, PBEsol and RPBE each relaxed the crystal and followed its own path, in VASP 6.6.1 (a patched build), in a cell of 9 atoms with 972 k-points and Methfessel–Paxton smearing of 0.2 eV. All values are from plane waves to 600 eV and the PAW datasets V_sv_GW and Si. Stresses were corrected for the basis's Pulay stress. An optimiser of ours relaxed whatever the load's symmetry leaves free, until what was left should change the stress by about 1% or 0.02 GPa, though a point, even the peak, can be some 6% high where the crystal is about to give way. The highest point was then nudged, within that symmetry, and relaxed again more tightly. A fall of under 2% or 0.12 GPa isn't counted as a peak. The peak is the highest calculated point, so its strain can be off by half a step, and its stress can be about 2% low. The runs had no spin, and at the highest stress a start from parallel moments found no lower state. r²SCAN's path was tested near its highest stress, and further back if it was unstable there. The test took the phonons by finite displacements (Phonopy), at the 2 wavevectors of a supercell of 18 atoms with 192 k-points, and long waves in every direction from the elastic constants under that stress. It misses instabilities at other wavevectors, and any that has healed by that strain. Wavevectors are in the conventional cell's reciprocal vectors. There is no spin–orbit coupling, zero-point motion or temperature.", "known_errors": "On the cases calculated so far, the main method missed its check against published measurements, most of them taken from abstracts or at second hand: the limit in tension should be at least the strength of the best whiskers, nanowires and sheets, and was 2.4 times that at the median of 31 axes. But it was over 10% below in 5, mostly fcc metals along [1 1 0], whose measurements are themselves doubtful. Over all, the order was right in 84% of the pairs whose measurements differ by over 30%. In a sample of cases, a finer k-mesh with less smearing moved most peaks by under 1%, but several metals' by up to 7%. Where a curve pauses, the mesh can also decide whether that pause counts as the first peak, and so change the value severalfold. Single points in a second code, our DFT code, on the same structures gave most peak stresses within 2%, and all over 1 GPa within 6%. A metal's first slope is less certain than its peak. ", "peak_stress_GPa": {"r2SCAN": 26.7, "PBEsol": 26.7, "RPBE": 23.5}, "agreement": "The methods span 3.2 GPa, or 12% of their mean size.", "strain_at_the_peak_percent": {"r2SCAN": 15.0, "PBEsol": 16.2, "RPBE": 15.0}, "how_the_path_ends": {"r2SCAN, PBEsol and RPBE": "The stress passes through a smooth peak."}, "earlier_instability": "In r²SCAN no tested phonon or long wave is clearly unstable at a strain of 12.5%, where the stress is 97% of its highest.", "peak_stress_over_modulus_under_this_load_r2SCAN": 0.07, "unstrained_crystal": {"space_group": "P6_222 (180)", "conventional_cell_to_which_the_indices_refer": {"r2SCAN": {"a_ang": 4.531, "c_ang": 6.324, "gamma": 120.0}, "PBEsol": {"a_ang": 4.525, "c_ang": 6.324, "gamma": 120.0}, "RPBE": {"a_ang": 4.589, "c_ang": 6.397, "gamma": 120.0}}, "modulus_under_this_load_from_the_elastic_constants_r2SCAN_GPa": 380, "the_same_from_a_parabola_through_the_path's_first_three_points_r2SCAN_GPa": 378, "structure_r2SCAN": {"cell_ang": [[-2.266, 0.0, 3.924], [4.531, 0.0, 0.0], [0.0, 6.324, 0.0]], "atoms_ang": ["V -1.133 3.162 1.962", "V 2.266 1.054 0.000", "V 1.133 5.270 1.962", "Si 1.105 3.162 0.638", "Si 2.266 1.054 2.648", "Si 3.426 5.270 0.638", "Si 1.161 3.162 3.286", "Si 0.000 1.054 1.276", "Si -1.161 5.270 3.286"]}}, "path_r2SCAN": {"columns": ["strain_percent", "stress_GPa", "energy_meV_per_atom", "volume_change_percent", "strain_along_x_percent", "strain_along_y_percent", "the_V–Si_bond_that_stretches_most_ang"], "rows": ["0.0 | 0.02 | 0.0 | 0.0 | 0.0 | 0.0 | 2.648", "1.0 | 3.64 | 1.5 | 0.7 | -0.1 | -0.2 | 2.679", "2.5 | 8.48 | 8.6 | 1.8 | -0.3 | -0.4 | 2.725", "5.0 | 15.1 | 31.6 | 3.6 | -0.6 | -0.7 | 2.805", "7.5 | 20.1 | 65.4 | 5.4 | -0.9 | -1.1 | 2.888", "10.0 | 23.6 | 107.1 | 7.1 | -1.3 | -1.4 | 2.975", "12.5 | 25.9 | 154.0 | 8.8 | -1.5 | -1.8 | 3.065", "15.0 | 26.7 | 203.4 | 10.3 | -1.9 | -2.2 | 3.165", "17.5 | 26.5 | 252.9 | 11.9 | -2.1 | -2.8 | 3.268", "20.0 | 23.9 | 299.2 | 13.4 | -2.0 | -3.5 | 3.391"]}, "tests_of_stability_r2SCAN": {"columns": ["strain_percent", "lowest_phonon", "stiffness_of_the_softest_long_wave_GPa"], "rows": ["12.5 | 3.19 THz at q = (0, 0, 0.5) | 48.8"]}, "path_PBEsol_strain_percent_and_stress_GPa": "0.0 0.0; 1.0 3.58; 2.5 8.35; 5.0 14.8; 7.5 19.7; 10.0 23.2; 12.5 25.5; 15.0 26.6; 16.2 26.7; 17.5 26.6; 20.0 25.8", "path_RPBE_strain_percent_and_stress_GPa": "0.0 0.0; 1.0 3.2; 2.5 7.46; 5.0 13.2; 7.5 17.6; 10.0 20.7; 12.5 22.7; 15.0 23.5; 17.5 23.3; 20.0 21.8", "at_the_highest_stress_r2SCAN": {"space_group": "C222 (21)", "stresses_xx_yy_zz_yz_xz_xy_GPa_tension_positive": [0.0, 0.01, 26.7, 0.0, 0.0, 0.0], "bonds_in_the_cell_with_their_lengths_unstrained_and_here_ang": ["2 V–Si: 2.65 to 3.16", "4 V–Si: 2.60 to 3.06", "2 Si–Si: 2.65 to 2.91", "2 Si–Si: 2.65 to 2.87", "2 Si–Si: 2.55 to 2.74", "1 Si–Si: 2.55 to 2.70", "2 Si–Si: 2.46 to 2.57", "5 more sets", "4 V–Si: 2.49 to 2.49", "4 V–Si: 2.60 to 2.60", "4 Si–Si: 2.46 to 2.43"], "structure": {"cell_ang": [[-2.223, 0.0, 4.513], [4.446, 0.0, 0.0], [0.0, 6.184, 0.0]], "atoms_ang": ["V -1.111 3.101 2.256", "V 2.223 1.031 0.000", "V 1.111 5.144 2.256", "Si 1.113 3.117 0.803", "Si 2.223 1.031 3.165", "Si 3.333 5.128 0.803", "Si 1.110 3.117 3.710", "Si 0.000 1.031 1.348", "Si -1.110 5.128 3.710"]}}, "run_times": ["r²SCAN relaxation of the crystal, in VASP (9 atoms): 629 s on 32 vCPUs (AMD EPYC).", "r²SCAN relaxations along the path, in VASP, 2 runs (9 atoms): 385 to 1,317 s each on 32 vCPUs (AMD EPYC).", "r²SCAN single point at the peak, and a trial of moments, in VASP (9 atoms): 536 s on 32 vCPUs (AMD EPYC).", "r²SCAN phonons and stiffness of the unstrained crystal, in VASP (36 atoms): 6,319 s on 32 vCPUs (AMD EPYC).", "r²SCAN phonons and stiffness of the strained crystal, in VASP (18 atoms): 8,254 s on 32 vCPUs (AMD EPYC).", "PBEsol relaxation of the crystal, in VASP (9 atoms): 91 s on 32 vCPUs (AMD EPYC).", "PBEsol relaxations along the path, in VASP (9 atoms): 719 s on 32 vCPUs (Intel Xeon).", "RPBE relaxation of the crystal, in VASP (9 atoms): 88 s on 32 vCPUs (Intel Xeon).", "RPBE relaxations along the path, in VASP (9 atoms): 686 s on 32 vCPUs (AMD EPYC)."]}